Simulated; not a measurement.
{"subject": "Diffusion of the Ta vacancy along the Σ13 (31-40) twin boundary of TaN (WC type)", "series": ["Vacancies, alone or with a guest, diffusing along the Σ13 (31-40) twin boundary of TaN (WC type), in which the moving element changes", "Diffusion of the Ta vacancy along grain boundaries of TaN (WC type), in which the boundary changes"], "method": "Plane-wave PAW r²SCAN, at a cutoff of 510 eV, with no spin–orbit coupling, zero-point energy, tunnelling or entropy. The periodic cell has 216 sites and one defect, 8.7 Å from its images. Its size is fixed, as are the atoms at its second boundary, 13.0 Å away. The perfect crystal's cell has 128 sites, and meshes that are about as dense. A learned potential proposed the defect's forms and the hops between them, some of several atoms at once, within about 4.5 Å of the boundary. An optimiser of ours then relaxed on r²SCAN's forces the forms that might be lowest, and the forms and saddles of the lowest routes, aiming at 0.03 eV/Å, on 4 k-points and with a Gaussian smearing of 0.25 eV. Those runs had no spin. Hops in which atoms pass from site to site in a ring round the cell were left out. Each relaxed hop was traced from end to end, in steps that move no atom by more than about 1 Å, so a short one may have no points but its ends and its top. No frequencies were calculated. Each energy is a single point on 22 k-points, with a search for lower electronic states, extrapolated from a smearing of 0.15 eV. There the program solves a few k-points and interpolates to the rest, and the search's trials take a coarser mesh. The other methods are such single points on r²SCAN's deciding structures, on 22 k-points, scaled to their own volume of TaN: PBEsol (480 eV, lengths × 0.9954) and RPBE (480 eV, lengths × 1.0098). Lengths, charges and moments are r²SCAN's. A route is a chain of hops that carries the defect on without end, at least partly along the named direction, and its migration barrier is its highest point over that defect's lowest form. Of the host's atoms only Ta was sent from site to site, so forms and routes with antisites weren't sought, though any that turned up count. They could raise or lower the barrier. The clean boundary has the crystal's composition, and a strongly bound defect may mean that a real one doesn't. Each migration barrier counts from the lowest state in its own cell, so where the boundary binds the mover it can have a higher one than the crystal and still carry more.", "known_errors": "In random cases without a gap, a second search, twice as hard and on another potential, changed the easiest direction's value by 0.03 eV on average (2% of the mean value), and by over 0.1 eV in 4 of 32, and the other direction's by 0.02 eV on average (1% of the mean value), and by over 0.1 eV in 3 of 32. In tests, mostly of metals' grain boundaries, a new search in a cell of about twice the area changed the easiest direction's value by 0.15 eV on average (8% of the mean value), and by over 0.1 eV in 7 of 12, and the other direction's by 0.13 eV on average (6% of the mean value), and by over 0.1 eV in 3 of 11. One ordered boundary or interface at 0 K isn't a real one, which is more disordered and has many routes.", "lab_check": "Too few measurements could be compared to pass or fail our migration barriers in conducting compounds. The mean error of r²SCAN was 1.56 eV for 3 loosely measured activation energies of guests in films of TiN (205% of their size, with all of ours too high). Such measurements disagree widely, and a film may have open gaps between its grains.", "clean_boundary": {"method": "r²SCAN", "crystal": "WC type", "sigma": 13, "disorientation_deg": 27.8, "energy_J_m2": 2.089, "excess_volume_A": 0.3, "work_of_separation_J_m2": 4.46, "roomiest_hole_radius_A": 2.16, "roomiest_hole_radius_in_the_bulk_A": 1.84, "repeat_in_coincidence_cells": 1, "found_by": "A search of 6,827 trials on interatomic potentials, ranked by the learned PET-MAD, varied the grains' slide, the boundary's number of atoms and its repeat, at the crystal's composition. r²SCAN relaxed the lowest candidates, and this is the lowest of those that ended soundly, or the simplest that ties with it."}, "in_the_perfect_crystal": [{"defect": "the Ta vacancy", "searched": {"PET-MAD": {"starts": 5, "forms": 2, "paths": 8}, "r²SCAN": {"forms": 2, "paths": 1}}, "forms": [{"form": "A", "emptiest_Ta_site_before_it_was_emptied": {"neighbours_A": {"N": [2.23, 2.23, 2.23, 2.23, 2.23, 2.23]}, "next_atom_beyond_those_A": 2.88, "Voronoi_volume_A3": 10.8}, "nearest_atom_to_that_site_now_A": 2.33, "over_the_lowest_form_eV": {"r²SCAN": 0.0}}, {"form": "B", "emptiest_Ta_site_before_it_was_emptied": {"neighbours_A": {"N": [2.23, 2.23, 2.23, 2.23, 2.23, 2.23]}, "next_atom_beyond_those_A": 2.88, "Voronoi_volume_A3": 10.8}, "nearest_atom_to_that_site_now_A": 1.45, "host_atoms_well_off_their_sites": 1, "over_the_lowest_form_eV": {"r²SCAN": 2.03}}], "main_hops": [{"hop": 1, "between_forms": ["A", "B"], "atoms_that_move_A": [["Ta", 1.32]], "Ta_at_the_top": {"neighbours_A": {"N": [1.99, 1.99, 1.99]}, "next_atom_beyond_those_A": 3.11, "Voronoi_volume_A3": 14.5, "Bader_charge_e": 1.78}, "top_over_its_two_ends_eV": {"r²SCAN": [2.05, 0.03]}, "top_over_the_lowest_form_eV": {"r²SCAN": 2.05}}], "lowest_route_in_any_direction": {"hops_in_a_repeat": 2, "repeat_A": 2.88, "highest_hop": 1, "migration_barrier_eV": {"r²SCAN": 2.05, "PBEsol": 1.88, "RPBE": 1.71}}}], "at_the_boundary": [{"defect": "the Ta vacancy", "searched": {"PET-MAD": {"starts": 44, "forms": 22, "paths": 126}, "r²SCAN": {"forms": 11, "paths": 5, "further_tops_looked_at": 2}}, "forms": [{"form": "A", "emptiest_Ta_site_before_it_was_emptied": {"height_A": 1.77, "neighbours_A": {"N": [2.24, 2.24, 2.26, 2.26, 2.48]}, "next_atom_beyond_those_A": 2.83, "Voronoi_volume_A3": 13.6}, "nearest_atom_to_that_site_now_A": 2.34, "over_the_lowest_form_eV": {"r²SCAN": 0.0}}, {"form": "B", "emptiest_Ta_site_before_it_was_emptied": {"height_A": 2.58, "neighbours_A": {"N": [2.21, 2.21, 2.21, 2.25, 2.25]}, "next_atom_beyond_those_A": 2.83, "Voronoi_volume_A3": 11.7}, "nearest_atom_to_that_site_now_A": 2.24, "over_the_lowest_form_eV": {"r²SCAN": 0.09}}, {"form": "C", "emptiest_Ta_site_before_it_was_emptied": {"height_A": 4.02, "neighbours_A": {"N": [2.21, 2.21, 2.24, 2.24, 2.26, 2.26]}, "next_atom_beyond_those_A": 2.86, "Voronoi_volume_A3": 10.8}, "nearest_atom_to_that_site_now_A": 2.3, "over_the_lowest_form_eV": {"r²SCAN": 0.41}}, {"form": "D", "emptiest_Ta_site_before_it_was_emptied": {"height_A": 2.58, "neighbours_A": {"N": [2.21, 2.21, 2.21, 2.25, 2.25]}, "next_atom_beyond_those_A": 2.83, "Voronoi_volume_A3": 11.7}, "nearest_atom_to_that_site_now_A": 2.05, "host_atoms_well_off_their_sites": 1, "over_the_lowest_form_eV": {"r²SCAN": 0.56}}, {"form": "E", "emptiest_Ta_site_before_it_was_emptied": {"height_A": 3.35, "neighbours_A": {"N": [2.23, 2.23, 2.23, 2.23, 2.23, 2.23]}, "next_atom_beyond_those_A": 2.88, "Voronoi_volume_A3": 10.8}, "nearest_atom_to_that_site_now_A": 2.33, "over_the_lowest_form_eV": {"r²SCAN": 0.66}}, {"form": "F", "emptiest_Ta_site_before_it_was_emptied": {"height_A": 1.77, "neighbours_A": {"N": [2.24, 2.24, 2.26, 2.26, 2.48]}, "next_atom_beyond_those_A": 2.83, "Voronoi_volume_A3": 13.6}, "nearest_atom_to_that_site_now_A": 1.54, "host_atoms_well_off_their_sites": 1, "over_the_lowest_form_eV": {"r²SCAN": 0.71}}, {"form": "G", "emptiest_Ta_site_before_it_was_emptied": {"height_A": 4.72, "neighbours_A": {"N": [2.2, 2.2, 2.21, 2.21, 2.22, 2.22]}, "next_atom_beyond_those_A": 2.88, "Voronoi_volume_A3": 10.7}, "nearest_atom_to_that_site_now_A": 2.32, "over_the_lowest_form_eV": {"r²SCAN": 0.8}}, {"form": "H", "emptiest_Ta_site_before_it_was_emptied": {"height_A": 2.64, "neighbours_A": {"N": [2.13, 2.13, 2.22, 2.22, 2.23, 2.23]}, "next_atom_beyond_those_A": 2.85, "Voronoi_volume_A3": 10.7}, "nearest_atom_to_that_site_now_A": 2.22, "over_the_lowest_form_eV": {"r²SCAN": 1.27}}, {"form": "I", "emptiest_Ta_site_before_it_was_emptied": {"height_A": 1.27, "neighbours_A": {"N": [2.03, 2.16, 2.18, 2.18, 2.19, 2.19]}, "next_atom_beyond_those_A": 2.85, "Voronoi_volume_A3": 10.0}, "nearest_atom_to_that_site_now_A": 1.93, "over_the_lowest_form_eV": {"r²SCAN": 1.3}}, {"form": "J", "emptiest_Ta_site_before_it_was_emptied": {"height_A": 3.25, "neighbours_A": {"N": [2.13, 2.13, 2.22, 2.22, 2.24, 2.24]}, "next_atom_beyond_those_A": 2.85, "Voronoi_volume_A3": 10.5}, "nearest_atom_to_that_site_now_A": 2.21, "over_the_lowest_form_eV": {"r²SCAN": 1.45}}], "main_hops": [{"hop": 1, "between_forms": ["A", "F"], "atoms_that_move_A": [["Ta", 1.48]], "Ta_at_the_top": {"height_A": 1.48, "neighbours_A": {"N": [2.09, 2.11, 2.33]}, "next_atom_beyond_those_A": 2.82, "Voronoi_volume_A3": 16.3, "Bader_charge_e": 1.52, "moment_muB": -0.0}, "top_over_its_two_ends_eV": {"r²SCAN": [1.15, 0.45]}, "top_over_the_lowest_form_eV": {"r²SCAN": 1.15}}, {"hop": 2, "between_forms": ["D", "J"], "atoms_that_move_A": [["Ta", 2.01]], "Ta_at_the_top": {"height_A": 2.5, "neighbours_A": {"N": [1.99, 2.05, 2.05]}, "next_atom_beyond_those_A": 2.88, "Voronoi_volume_A3": 13.4, "Bader_charge_e": 1.82, "moment_muB": 0.02}, "top_over_its_two_ends_eV": {"r²SCAN": [1.97, 1.08]}, "top_over_the_lowest_form_eV": {"r²SCAN": 2.53}}, {"hop": 3, "between_forms": ["I", "A"], "atoms_that_move_A": [["Ta", 2.37]], "Ta_at_the_top": {"height_A": 1.19, "neighbours_A": {"N": [1.93, 2.0, 2.0]}, "next_atom_beyond_those_A": 2.69, "Voronoi_volume_A3": 15.2, "Bader_charge_e": 1.91, "moment_muB": 0.04}, "top_over_its_two_ends_eV": {"r²SCAN": [1.57, 2.87]}, "top_over_the_lowest_form_eV": {"r²SCAN": 2.87}}, {"hop": 4, "between_forms": ["D", "A"], "atoms_that_move_A": [["Ta", 2.64], ["Ta", 1.22]], "Ta_at_the_top": {"height_A": 2.26, "neighbours_A": {"N": [1.99, 1.99]}, "next_atom_beyond_those_A": 2.7, "Voronoi_volume_A3": 15.8, "Bader_charge_e": 1.05, "moment_muB": -0.21}, "top_over_its_two_ends_eV": {"r²SCAN": [2.47, 3.03]}, "top_over_the_lowest_form_eV": {"r²SCAN": 3.03}}, {"hop": 5, "between_forms": ["I", "J"], "atoms_that_move_A": [["Ta", 2.61]], "Ta_at_the_top": {"height_A": 2.42, "neighbours_A": {"N": [1.91, 1.91]}, "next_atom_beyond_those_A": 2.52, "Voronoi_volume_A3": 12.6, "Bader_charge_e": 2.06, "moment_muB": -0.01}, "top_over_its_two_ends_eV": {"r²SCAN": [2.65, 2.51]}, "top_over_the_lowest_form_eV": {"r²SCAN": 3.96}}], "lowest_route_along_[0001]": {"hops_in_a_repeat": 2, "repeat_A": {"[0001]": 2.88, "[5-720]": 0.0}, "highest_hop": 1, "migration_barrier_eV": {"r²SCAN": 1.15, "PBEsol": 1.11, "RPBE": 1.03}}, "lowest_route_along_[5-720]": {"hops_in_a_repeat": 4, "repeat_A": {"[0001]": 0.0, "[5-720]": 10.59}, "highest_hop": 5, "migration_barrier_eV": {"r²SCAN": 3.96, "PBEsol": 3.93, "RPBE": 3.7}}}], "result": {"in the perfect crystal": {"migration_barrier_eV": {"r²SCAN": 2.05, "PBEsol": 1.88, "RPBE": 1.71}}, "along [0001]": {"migration_barrier_eV": {"r²SCAN": 1.15, "PBEsol": 1.11, "RPBE": 1.03}}, "along [5-720]": {"migration_barrier_eV": {"r²SCAN": 3.96, "PBEsol": 3.93, "RPBE": 3.7}}, "segregation_energy_eV_negative_if_bound": {"r²SCAN": -1.09, "PBEsol": -0.91, "RPBE": -0.91}, "easiest_top_over_the_lowest_state_in_the_perfect_crystal_eV": {"r²SCAN": 0.06, "PBEsol": 0.2, "RPBE": 0.12}, "easiest_direction_less_the_perfect_crystal_eV": {"r²SCAN": -0.9, "PBEsol": -0.77, "RPBE": -0.68}, "agreement": "The methods agree on the sign. In r²SCAN, PBEsol and RPBE the migration barrier is lower along the boundary. They span 0.22 eV, or 24% of the largest.", "with_the_segregation_energy_counted": {"about": "That difference plus the segregation energy is the change in the activation energy of the flux that this defect carries, while it's dilute and in equilibrium with the perfect crystal. A strongly bound one soon fills its sites, and then gains less. Another defect may carry more.", "easiest_direction_less_the_perfect_crystal_eV": {"r²SCAN": -2.0, "PBEsol": -1.68, "RPBE": -1.59}, "agreement": "The methods agree on the sign. In r²SCAN, PBEsol and RPBE that flux has a lower activation energy along the boundary. They span 0.41 eV, or 20% of the largest."}, "log10_rates": {"about": "The common logarithm of (kT/h) exp(−E/kT), per second, with that migration barrier as E. The prefactor is assumed, and entropies and correlation are left out, so it may be off by a few powers of ten. It's for a defect that is already there.", "at_100_C": {"easiest direction": {"r²SCAN": -2.6, "PBEsol": -2.1, "RPBE": -1.0, "spread": 1.6}, "perfect crystal": {"r²SCAN": -14.8, "PBEsol": -12.5, "RPBE": -10.2, "spread": 4.6}}, "at_400_C": {"easiest direction": {"r²SCAN": 4.5, "PBEsol": 4.8, "RPBE": 5.4, "spread": 0.9}, "perfect crystal": {"r²SCAN": -2.2, "PBEsol": -0.9, "RPBE": 0.3, "spread": 2.5}}}}, "structures": {"of": "the Ta vacancy, at the boundary, relaxed in r²SCAN", "cell_A": [[8.6542, 0.0, 0.0], [0.0, 10.5877, 0.0], [0.0, 0.0, 25.9979]], "boundary_at_z_A": 13.0, "symbols": "N N N N N N N N N N N N N N N Ta Ta Ta Ta Ta Ta Ta Ta Ta Ta Ta Ta Ta Ta Ta Ta Ta Ta N N N N N N N N N N N N N N N N N N N N N N N N N N N N N N N N N N N N N N N N N N N N N N N N N N N N N N N N N N N N N N N N N N N N N N N N N N N N N N N N N N N N N N N N N N N N N Ta Ta Ta Ta Ta Ta Ta Ta Ta Ta Ta Ta Ta Ta Ta Ta Ta Ta Ta Ta Ta Ta Ta Ta Ta Ta Ta Ta Ta Ta Ta Ta Ta Ta Ta Ta Ta Ta Ta Ta Ta Ta Ta Ta Ta Ta Ta Ta Ta Ta Ta Ta Ta Ta Ta Ta Ta Ta Ta Ta Ta Ta Ta Ta Ta Ta Ta Ta Ta Ta Ta Ta Ta Ta Ta Ta Ta Ta Ta Ta Ta Ta Ta Ta Ta Ta Ta Ta Ta", "lowest_form_A": [[0.72, 4.06, 0.29], [0.72, 6.65, 0.44], [0.72, 0.65, 1.41], [2.16, 7.12, 24.24], [0.72, 9.45, 25.33], [3.61, 4.06, 0.29], [3.61, 6.65, 0.44], [3.61, 0.65, 1.41], [5.05, 7.12, 24.24], [3.61, 9.45, 25.33], [6.49, 4.06, 0.29], [6.49, 6.65, 0.44], [6.49, 0.65, 1.41], [7.93, 7.12, 24.24], [6.49, 9.45, 25.33], [2.16, 8.17, 0.4], [2.16, 5.35, 1.26], [0.72, 2.62, 1.75], [0.72, 2.69, 24.22], [0.72, 5.56, 24.72], [2.16, 0.36, 25.87], [5.05, 8.17, 0.4], [5.05, 5.35, 1.26], [3.61, 2.62, 1.75], [3.61, 2.69, 24.22], [3.61, 5.56, 24.72], [5.05, 0.36, 25.87], [7.93, 8.17, 0.4], [7.93, 5.35, 1.26], [6.49, 2.62, 1.75], [6.49, 2.69, 24.22], [6.49, 5.56, 24.72], [7.93, 0.36, 25.87], [0.72, 8.63, 2.16], [0.72, 5.76, 2.94], [0.72, 2.99, 3.76], [0.72, 0.1, 4.28], [0.72, 7.83, 5.0], [0.72, 4.98, 5.72], [0.73, 2.11, 6.43], [0.73, 9.87, 7.1], [0.73, 7.02, 7.81], [0.73, 4.16, 8.54], [0.73, 1.33, 9.33], [0.63, 9.05, 9.83], [0.66, 6.22, 10.58], [0.73, 3.49, 11.24], [2.16, 1.16, 12.31], [2.16, 6.48, 13.41], [2.16, 3.97, 13.41], [2.16, 9.94, 14.4], [2.16, 1.97, 15.15], [2.16, 4.81, 15.95], [2.16, 7.59, 16.77], [2.16, 10.48, 17.28], [2.16, 2.75, 18.0], [2.16, 5.6, 18.72], [2.16, 8.47, 19.43], [2.16, 0.72, 20.11], [2.16, 3.56, 20.81], [2.16, 6.41, 21.53], [2.16, 9.24, 22.31], [2.16, 1.56, 22.9], [2.16, 4.3, 23.66], [3.6, 8.63, 2.16], [3.6, 5.76, 2.94], [3.6, 2.99, 3.76], [3.6, 0.1, 4.28], [3.6, 7.83, 5.0], [3.6, 4.98, 5.72], [3.6, 2.11, 6.43], [3.6, 9.87, 7.1], [3.6, 7.02, 7.81], [3.6, 4.16, 8.54], [3.6, 1.33, 9.33], [3.7, 9.05, 9.83], [3.67, 6.22, 10.58], [3.6, 3.49, 11.24], [5.05, 1.15, 12.31], [5.03, 6.54, 13.27], [5.05, 3.95, 13.44], [5.06, 9.95, 14.41], [5.05, 1.96, 15.15], [5.05, 4.82, 15.94], [5.05, 7.6, 16.76], [5.05, 10.48, 17.28], [5.05, 2.75, 18.0], [5.05, 5.6, 18.72], [5.05, 8.47, 19.43], [5.05, 0.72, 20.11], [5.05, 3.56, 20.81], [5.05, 6.41, 21.53], [5.05, 9.24, 22.31], [5.05, 1.56, 22.9], [5.05, 4.3, 23.66], [6.49, 8.63, 2.16], [6.49, 5.76, 2.94], [6.49, 2.99, 3.76], [6.49, 0.1, 4.28], [6.49, 7.83, 4.99], [6.49, 4.98, 5.72], [6.49, 2.12, 6.42], [6.49, 9.87, 7.1], [6.49, 7.02, 7.8], [6.49, 4.17, 8.53], [6.49, 1.34, 9.29], [6.49, 8.99, 9.91], [6.49, 6.31, 10.65], [6.49, 3.47, 11.23], [7.93, 1.15, 12.31], [7.95, 6.54, 13.27], [7.93, 3.95, 13.44], [7.93, 9.95, 14.41], [7.93, 1.96, 15.15], [7.93, 4.82, 15.94], [7.93, 7.6, 16.76], [7.93, 10.48, 17.28], [7.93, 2.75, 18.0], [7.93, 5.6, 18.72], [7.93, 8.47, 19.43], [7.93, 0.72, 20.11], [7.93, 3.56, 20.81], [7.93, 6.41, 21.53], [7.93, 9.24, 22.31], [7.93, 1.56, 22.9], [7.93, 4.3, 23.66], [2.16, 10.25, 2.64], [2.16, 7.42, 3.35], [2.16, 4.54, 4.08], [2.16, 1.74, 4.76], [2.16, 9.46, 5.47], [2.16, 6.61, 6.18], [2.16, 3.75, 6.91], [2.16, 0.9, 7.63], [2.16, 8.65, 8.3], [2.16, 5.82, 9.0], [2.16, 2.97, 9.78], [2.16, -0.11, 10.43], [2.16, 5.13, 11.73], [0.72, 10.25, 12.87], [0.72, 2.42, 13.37], [0.72, 5.23, 14.28], [2.16, 7.97, 14.77], [0.72, 0.34, 15.62], [0.72, 3.16, 16.35], [0.72, 6.04, 17.08], [0.72, 8.84, 17.75], [0.72, 1.12, 18.46], [0.72, 3.98, 19.17], [0.72, 6.83, 19.9], [0.72, 9.67, 20.61], [0.72, 1.94, 21.27], [0.72, 4.76, 21.98], [0.72, 7.61, 22.75], [0.72, 10.56, 23.42], [5.05, 10.25, 2.64], [5.05, 7.42, 3.35], [5.05, 4.54, 4.08], [5.05, 1.74, 4.75], [5.05, 9.46, 5.46], [5.05, 6.6, 6.17], [5.05, 3.75, 6.9], [5.05, 0.91, 7.6], [5.06, 8.64, 8.26], [5.05, 5.81, 8.97], [5.05, 2.97, 9.76], [5.04, 0.02, 10.4], [4.96, 7.85, 11.16], [5.05, 5.03, 11.72], [3.6, 10.25, 12.87], [3.6, 2.42, 13.37], [3.61, 5.23, 14.28], [5.04, 7.98, 14.74], [3.61, 0.34, 15.62], [3.61, 3.16, 16.35], [3.61, 6.04, 17.08], [3.61, 8.84, 17.75], [3.61, 1.12, 18.46], [3.61, 3.98, 19.17], [3.61, 6.83, 19.9], [3.61, 9.67, 20.61], [3.61, 1.94, 21.27], [3.61, 4.76, 21.98], [3.61, 7.61, 22.75], [3.61, 10.56, 23.42], [7.93, 10.25, 2.64], [7.93, 7.42, 3.35], [7.93, 4.54, 4.08], [7.93, 1.74, 4.75], [7.94, 9.46, 5.46], [7.93, 6.6, 6.17], [7.94, 3.75, 6.9], [7.93, 0.91, 7.6], [7.92, 8.64, 8.26], [7.93, 5.81, 8.97], [7.93, 2.97, 9.76], [7.94, 0.02, 10.4], [8.02, 7.85, 11.15], [7.94, 5.03, 11.72], [6.49, 10.24, 12.86], [6.49, 2.42, 13.38], [6.49, 5.25, 14.25], [7.94, 7.98, 14.74], [6.49, 0.34, 15.63], [6.49, 3.17, 16.35], [6.49, 6.04, 17.07], [6.49, 8.85, 17.75], [6.49, 1.12, 18.46], [6.49, 3.98, 19.17], [6.49, 6.83, 19.9], [6.49, 9.67, 20.61], [6.49, 1.94, 21.27], [6.49, 4.76, 21.98], [6.49, 7.61, 22.75], [6.49, 10.56, 23.42]], "top_of_the_easiest_route_A": [[0.72, 4.06, 0.29], [0.72, 6.65, 0.44], [0.72, 0.65, 1.41], [2.16, 7.12, 24.24], [0.72, 9.45, 25.33], [3.61, 4.06, 0.29], [3.61, 6.65, 0.44], [3.61, 0.65, 1.41], [5.05, 7.12, 24.24], [3.61, 9.45, 25.33], [6.49, 4.06, 0.29], [6.49, 6.65, 0.44], [6.49, 0.65, 1.41], [7.93, 7.12, 24.24], [6.49, 9.45, 25.33], [2.16, 8.17, 0.4], [2.16, 5.35, 1.26], [0.72, 2.62, 1.75], [0.72, 2.69, 24.22], [0.72, 5.56, 24.72], [2.16, 0.36, 25.87], [5.05, 8.17, 0.4], [5.05, 5.35, 1.26], [3.61, 2.62, 1.75], [3.61, 2.69, 24.22], [3.61, 5.56, 24.72], [5.05, 0.36, 25.87], [7.93, 8.17, 0.4], [7.93, 5.35, 1.26], [6.49, 2.62, 1.75], [6.49, 2.69, 24.22], [6.49, 5.56, 24.72], [7.93, 0.36, 25.87], [0.72, 8.63, 2.16], [0.72, 5.76, 2.94], [0.72, 2.98, 3.76], [0.73, 0.1, 4.28], [0.72, 7.82, 4.99], [0.73, 4.97, 5.72], [0.73, 2.1, 6.43], [0.74, 9.86, 7.1], [0.73, 7.01, 7.8], [0.73, 4.15, 8.53], [0.74, 1.31, 9.32], [0.63, 9.04, 9.83], [0.64, 6.22, 10.58], [0.73, 3.47, 11.24], [2.16, 1.15, 12.3], [2.16, 6.51, 13.38], [2.15, 3.97, 13.42], [2.16, 9.96, 14.41], [2.16, 1.98, 15.15], [2.16, 4.82, 15.94], [2.16, 7.6, 16.76], [2.16, 10.49, 17.28], [2.16, 2.76, 18.0], [2.16, 5.61, 18.72], [2.16, 8.47, 19.43], [2.16, 0.72, 20.11], [2.16, 3.56, 20.81], [2.16, 6.41, 21.53], [2.16, 9.24, 22.31], [2.16, 1.57, 22.9], [2.16, 4.3, 23.66], [3.61, 8.63, 2.16], [3.61, 5.76, 2.94], [3.61, 2.98, 3.76], [3.61, 0.1, 4.29], [3.61, 7.82, 5.0], [3.61, 4.97, 5.72], [3.61, 2.1, 6.44], [3.61, 9.85, 7.11], [3.6, 7.01, 7.82], [3.6, 4.15, 8.54], [3.61, 1.3, 9.34], [3.66, 9.03, 9.83], [3.61, 6.16, 10.57], [3.6, 3.47, 11.25], [5.05, 1.15, 12.31], [5.0, 6.55, 13.25], [5.05, 3.95, 13.43], [5.05, 9.98, 14.43], [5.05, 1.98, 15.16], [5.05, 4.83, 15.94], [5.04, 7.61, 16.76], [5.04, 10.49, 17.29], [5.05, 2.76, 18.0], [5.05, 5.61, 18.72], [5.05, 8.47, 19.43], [5.05, 0.72, 20.11], [5.05, 3.56, 20.81], [5.05, 6.41, 21.53], [5.05, 9.24, 22.31], [5.05, 1.57, 22.9], [5.05, 4.3, 23.66], [6.49, 8.63, 2.16], [6.49, 5.76, 2.94], [6.49, 2.98, 3.76], [6.49, 0.1, 4.28], [6.49, 7.82, 4.99], [6.49, 4.97, 5.72], [6.49, 2.11, 6.42], [6.49, 9.87, 7.09], [6.49, 7.01, 7.8], [6.49, 4.15, 8.53], [6.49, 1.32, 9.3], [6.6, 9.07, 9.81], [6.54, 6.23, 10.61], [6.49, 3.45, 11.23], [7.93, 1.14, 12.32], [7.93, 6.54, 13.24], [7.92, 3.94, 13.44], [7.93, 9.96, 14.42], [7.93, 1.97, 15.16], [7.92, 4.84, 15.93], [7.93, 7.61, 16.75], [7.93, 10.49, 17.28], [7.93, 2.76, 17.99], [7.93, 5.61, 18.72], [7.93, 8.47, 19.43], [7.93, 0.72, 20.11], [7.93, 3.56, 20.81], [7.93, 6.41, 21.53], [7.93, 9.24, 22.31], [7.93, 1.57, 22.9], [7.93, 4.3, 23.66], [2.16, 10.25, 2.64], [2.16, 7.42, 3.35], [2.17, 4.54, 4.08], [2.17, 1.73, 4.75], [2.17, 9.46, 5.47], [2.16, 6.6, 6.18], [2.17, 3.74, 6.91], [2.17, 0.89, 7.63], [2.16, 8.63, 8.29], [2.15, 5.8, 8.99], [2.16, 2.95, 9.78], [2.17, -0.12, 10.43], [2.15, 5.1, 11.72], [0.72, 10.24, 12.89], [0.72, 2.42, 13.37], [0.71, 5.24, 14.26], [2.16, 7.98, 14.75], [0.72, 0.35, 15.63], [0.72, 3.18, 16.35], [0.72, 6.05, 17.07], [0.72, 8.85, 17.74], [0.72, 1.13, 18.46], [0.72, 3.98, 19.17], [0.72, 6.84, 19.9], [0.72, 9.68, 20.61], [0.72, 1.95, 21.28], [0.72, 4.76, 21.98], [0.72, 7.61, 22.75], [0.72, 10.57, 23.42], [5.05, 10.25, 2.64], [5.05, 7.41, 3.35], [5.05, 4.54, 4.08], [5.05, 1.74, 4.75], [5.05, 9.46, 5.47], [5.05, 6.6, 6.18], [5.05, 3.74, 6.91], [5.05, 0.9, 7.61], [5.07, 8.63, 8.29], [5.05, 5.81, 8.99], [5.05, 2.95, 9.76], [5.08, -0.05, 10.41], [4.24, 7.91, 11.52], [5.05, 5.04, 11.71], [3.62, 10.28, 12.91], [3.6, 2.45, 13.36], [3.6, 5.23, 14.27], [5.05, 7.99, 14.74], [3.6, 0.36, 15.65], [3.6, 3.18, 16.35], [3.6, 6.05, 17.07], [3.6, 8.85, 17.75], [3.6, 1.13, 18.47], [3.6, 3.98, 19.17], [3.6, 6.84, 19.9], [3.6, 9.68, 20.61], [3.6, 1.95, 21.28], [3.6, 4.76, 21.98], [3.6, 7.61, 22.75], [3.6, 10.57, 23.42], [7.93, 10.25, 2.64], [7.93, 7.41, 3.35], [7.93, 4.54, 4.07], [7.94, 1.74, 4.74], [7.94, 9.46, 5.46], [7.94, 6.6, 6.16], [7.94, 3.74, 6.9], [7.94, 0.91, 7.6], [7.94, 8.64, 8.25], [7.93, 5.8, 8.96], [7.94, 2.95, 9.75], [7.95, 0.01, 10.39], [7.94, 7.82, 11.12], [7.93, 5.02, 11.71], [6.49, 10.22, 12.87], [6.49, 2.42, 13.38], [6.48, 5.26, 14.24], [7.93, 7.99, 14.73], [6.49, 0.36, 15.63], [6.49, 3.18, 16.35], [6.49, 6.05, 17.07], [6.49, 8.85, 17.75], [6.49, 1.13, 18.46], [6.49, 3.98, 19.17], [6.49, 6.84, 19.9], [6.49, 9.68, 20.61], [6.49, 1.95, 21.28], [6.49, 4.76, 21.98], [6.49, 7.61, 22.75], [6.49, 10.57, 23.42]]}, "run_times": ["search for forms and paths on the learned potential PET-MAD (215 atoms): 1,939 s on 16 vCPUs (AMD EPYC).", "force constants on the learned potential PET-MAD, from which DFT's optimiser starts, 8 runs (215 atoms): 61 to 265 s each on 8 vCPUs (AMD EPYC, Intel Xeon).", "r²SCAN relaxations of forms, paths and saddles in the DFT code, 9 runs (215 atoms): 18 to 152 s each on one H100.", "search for forms and paths on the learned potential PET-MAD, 8 runs (127 to 215 atoms): 2 to 1,117 s each on 8 vCPUs (AMD EPYC, Intel Xeon).", "r²SCAN single point, with a search for lower electronic states, in the DFT code, 18 runs (127 to 215 atoms): 50 to 283 s each on one H100.", "PBEsol stresses of the perfect crystal, for its lattice, in the DFT code (2 atoms): 7 s on 16 vCPUs (AMD EPYC).", "PBEsol single point, with a search for lower electronic states, in the DFT code, 5 runs (127 to 215 atoms): 27 to 44 s each on one H100.", "RPBE stresses of the perfect crystal, for its lattice, in the DFT code (2 atoms): 10 s on 16 vCPUs (AMD EPYC).", "RPBE single point, with a search for lower electronic states, in the DFT code, 5 runs (127 to 215 atoms): 28 to 67 s each on one H100.", "r²SCAN single point, with a search for lower electronic states, in the DFT code, in which at least one calculation stopped for want of memory: 155 s on 16 vCPUs (Intel Xeon).", "r²SCAN single point, with a search for lower electronic states, in the DFT code (216 atoms): 1,063 s on 32 vCPUs (AMD EPYC).", "PBEsol single point, with a search for lower electronic states, in the DFT code, 2 runs (128 to 216 atoms): 308 to 1,572 s each on 16 vCPUs (AMD EPYC).", "RPBE single point, with a search for lower electronic states, in the DFT code, 2 runs (128 to 216 atoms): 261 to 1,078 s each on 16 vCPUs (AMD EPYC, Intel Xeon).", "r²SCAN relaxations of forms, paths and saddles in the DFT code, 3 runs (127 atoms): 670 to 1,045 s each on 8 vCPUs (AMD EPYC 9755).", "r²SCAN single point, with a search for lower electronic states, in the DFT code (128 atoms): 491 s on 16 vCPUs (AMD EPYC)."]}